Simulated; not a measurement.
{"film": "amorphous Ga–Zn oxide (Ga:Zn = 1:5)", "defect": "one F in place of an O", "series": "F atoms in place of O in amorphous Ga–Zn oxide (Ga:Zn = 1:5), from site to site", "method": "Plane-wave PAW DFT in our DFT code, at the one k-point (¼, ¼, ¼) and at the film's own fixed lattice. r²SCAN found the structures, with the middle of a smooth cutoff at 330 eV in the searches and then at 540 eV. HSE06, DD-PBE0 and HISS are single points at those structures, at 510 eV. DD-PBE0 has 1/ε∞ = 0.288 of exact exchange, by the film's calculated ε∞, and HISS is a double range-separated hybrid. An even number of electrons was relaxed without spin, and then tested for a lower magnetic state in r²SCAN, but not in the hybrids. \"HSE06, relaxed\" is no single point, but has each structure converged again in HSE06. At each charge DFT relaxed starting structures about the site. Where a first round of those gave a form of the wanted sort, with an even number of electrons, a learned potential proposed more. The lowest form of that sort was taken, which needn't be the lowest in the cell. Where hops were searched, it then settled, step by step, into any lower minimum that it reaches with its charge kept, either over less than 0.2 eV or, if that minimum is no hop away, by a way no higher than its lowest hop. The film wasn't annealed about it. At +1 it's the ion F⁻ at the chosen O's site, or within 2.5 Å of it. At −1, r²SCAN searched for a form that traps two further electrons on metals, of which one lies within 4.2 Å of that site or of the ion. Where there is none, or the level (+1/−1) lies over the conduction edge, it's a shallow donor as far as this search shows, and any such trap is at most metastable. Its starts had the ion at or beside its site, so that form and level are for an ion that has had no time to diffuse away. Parting into a neutral vacancy and a distant ion is often lower, and is estimated apart, where both were calculated. That adds the vacancy's formation energy to that of the added ion that is its cell's lowest in r²SCAN, with no interaction or barrier. Charge 0 wasn't searched, since all three traps of one electron that we tested gave it to the band in a larger cell. A hop moves the defect by over 1.5 Å, or changes which anions are bonded to each other. It keeps its charge all the way, and in r²SCAN has a barrier back of at least 0.15 eV. Ways on which the charge leaves for a band weren't aimed at, and don't count. A move of under 2.5 Å counts only if the ion both loses a metal and gains one. Changing places with an O was hardly searched. A hop may only cross the void that it's in, and leaving that can take several times as much, so the lowest doesn't show how mobile it is. Its hops were aimed at places between the film's atoms. Most leave its own site vacant, though an O may move in. Those by way of a second vacancy, which may be far lower, weren't searched. A hop's barrier is r²SCAN's highest saddle over the start, with no zero-point energy or correction for images. Where it has several, those within 0.1 eV of that one were tested too, and some lower ones, as where its prefactor is large. Its rate adds the waiting time over any of them that lengthens the wait by a quarter or more in some method. An untested one may still be the slowest. A rate is along that one way, and counts no time in any minimum but the start. A hop's end may fall further. A single hop may be undone, so these aren't the activation energies of diffusion. Climbing-image nudged elastic bands (NEBs) ran towards the likeliest neighbouring minima. A saddle was sought at each hump, and any that converged was relaxed down both sides, until saddles, or NEBs with no hump, joined the two ends, or a few rounds had run. The lowest hops found are given, with each sort of end in turn. Rates are from harmonic transition-state theory with quantum modes and no thermal expansion, times Skodje and Truhlar's tunnelling factor for a parabolic barrier. A prefactor is one saddle's rate divided by exp(−barrier/kT), so it includes the zero-point energy, which the barrier leaves out. Every method's rate has r²SCAN's prefactor, in which any other mode within 15 cm⁻¹ of zero counts as 15. The modes are the whole cell's, at the lower cutoff. Structures and charges are r²SCAN's. A way that was still unjoined after a few rounds of NEBs was dropped, unless those put it under every joined hop, in which case more were run. In, Ga and Zn count as bonded to O, F or N within 2.65, 2.35 and 2.5 Å, and to Cl within 0.35 more. Two anions are bonded within 2.1 Å, or 2.3 with Cl. A metal's count of O leaves out an added O₂. Its bond to O is broken or made if it passes that length by 0.15 Å on both sides.", "film's_making": "The film is modelled by 7 cubic, periodic and stoichiometric cells of 150 atoms, with no surface and no hydrogen of their own. A learned potential cooled each from a melt, at 30 K/ps from 1,900 to 700 K, at no pressure. Most compositions were cooled more slowly, but those like this one then tend to crystallise. 1 more of this film's cells was dropped for beginning to crystallise. r²SCAN relaxed the cells to zero pressure, though a cube keeps a shear stress of about 1 GPa, and aged them: it put a vacancy (neutral, and +2) or a proton at each O, or a hydride beside each metal atom, relaxed, undid that and relaxed again, and kept any form that was over 0.04 eV lower with no O–O or metal–metal bond. A wider search can still find lower ones. A sputtered or ALD film isn't made so, and its structure may differ.", "known_errors": "At 14 sites of seven such defects in two compositions, r²SCAN's search was repeated with about twice the starts and paths. Two, of F and Cl in an O's place, found lower starts and hadn't ended. Of the others' 14 lowest barriers, eight stayed within 0.05 eV, and six fell, by 3 to 23%, so a lower hop is often missed. Converged again in cells four times as large, in r²SCAN at the lower cutoff, 13 barriers moved by 0.06 eV (root mean square; 4% of their mean), and one of them by about 20%. Another, which moves 26 atoms, didn't converge there. At the same structures, 94 r²SCAN barriers, none of them O₂'s, differed in VASP by 0.05 eV (root mean square; 4% of their mean), and the oxide ion's by 9%. Against the RPA at the same structures, 131 barriers of F, Cl, N₂ and the oxide ion differed by 8% in r²SCAN, 4% in HSE06, 5% in DD-PBE0 and 14% in HISS (root mean squares, over their mean of 1.3 eV). These defects' prefactors weren't tested, and nor was the harmonic approximation.", "lab_check": "We know of no measured barrier or rate that is surely this defect's, so these values are unchecked.", "cell": {"atoms": "Ga12 Zn60 O78", "side_Å": 12.41, "film's_density_g/cm³": 5.27}, "site": "cell 3, site 84 (Ga2Zn), an O that was chosen at random, apart from its cell's others", "charges": [{"charge": "+1", "start": {"it_is": "a fluoride ion", "its_anions": [{"atom": "F", "its_metals_(and_how_many_O_each_has)": "Ga at 1.86 Å (3 O), Zn at 2.08 Å (3 O)", "Bader_charge_e": -0.79}]}, "search": "18 relaxations at neighbouring places, 6 NEBs and 9 saddles, some of which may be the same", "hops": [{"hop": "F moves to another place", "its_move_Å": 1.76, "its_metals": {"kept": "Zn", "lost": "Ga", "gained": "Zn2"}, "from_its_site_at_the_start_and_the_end_Å": [0.0, 1.8], "an_O_ends_within_1_Å_of_where_it_was": false, "saddles_on_the_way": 2, "film's_change": {"furthest_move": "F by 1.76 Å", "move_over_0.5_Å": "1 F, 1 Ga, 1 O and 1 Zn", "bonds_broken": "1 Zn–O", "bonds_made": "1 Ga–O"}, "saddle": {"its_unstable_mode_moves_most": "F", "its_anions": [{"atom": "F", "its_metals_(and_how_many_O_each_has)": "Zn at 1.94 Å (3 O)", "Bader_charge_e": -0.81}], "atoms_within_3.5_Å_of_the_moving_F_xyz": "F 0.00 0.00 0.00; Zn 1.61 0.44 0.99; Zn 0.87 1.99 -1.35; O 1.10 0.15 -2.47; Ga 0.79 -1.66 -2.19; O 1.64 2.32 0.43; O -2.82 -0.89 0.01; O -2.04 0.63 2.06; Ga -2.13 -1.20 1.68; Zn -2.77 1.04 0.25; O -1.02 -1.83 -2.19; O 0.92 0.18 2.89; O 3.18 -0.73 0.71; Ga -2.62 -1.15 -1.79; O -0.79 -2.25 2.40; Zn -0.79 0.64 -3.32; O 2.04 -2.58 -1.18", "imaginary_wavenumber_cm⁻¹": 87}, "end": {"it_is": "a fluoride ion", "its_anions": [{"atom": "F", "its_metals_(and_how_many_O_each_has)": "Zn at 1.98 Å (3 O), Zn at 2.09 Å (4 O), Zn at 2.43 Å (3 O)", "Bader_charge_e": -0.79}]}, "end_over_the_start_eV": {"r²SCAN": 0.43, "HSE06": 0.45, "DD-PBE0": 0.46, "HISS": 0.53, "HSE06, relaxed": 0.45}, "barrier_eV": {"r²SCAN": 0.68, "HSE06": 0.69, "DD-PBE0": 0.72, "HISS": 0.81, "HSE06, relaxed": 0.7}, "barrier's_range_across_methods": {"eV": 0.13, "percent_of_their_mean": 19}, "zero-point_change_eV": -0.04, "rates": {"100 °C": {"prefactor_THz": 43.0, "log10_of_the_rate_per_second": {"r²SCAN": 4.5, "HSE06": 4.3, "DD-PBE0": 3.9, "HISS": 2.7, "HSE06, relaxed": 4.2}, "range_in_decades": 1.8}, "250 °C": {"prefactor_THz": 37.0, "log10_of_the_rate_per_second": {"r²SCAN": 7.0, "HSE06": 6.9, "DD-PBE0": 6.7, "HISS": 5.7, "HSE06, relaxed": 6.9}, "range_in_decades": 1.3}, "400 °C": {"prefactor_THz": 35.0, "log10_of_the_rate_per_second": {"r²SCAN": 8.5, "HSE06": 8.4, "DD-PBE0": 8.2, "HISS": 7.5, "HSE06, relaxed": 8.3}, "range_in_decades": 1.0}}}], "barriers_of_the_other_hops_that_were_found,_in_r²SCAN_at_the_lower_cutoff_eV": [1.4, 1.59]}], "note_on_the_runs": "A run of rough relaxations has up to four, with the time of all and the steps of the longest.", "run_times": ["rough r²SCAN relaxations of a search, in our DFT code, 5 runs (150 atoms): 266 to 2,109 s each on 4 vCPUs (AMD EPYC, Intel Xeon).", "rough r²SCAN bands, with their saddles and descents, in our DFT code, 6 runs (150 atoms): 1,164 to 5,542 s each on 4 vCPUs (AMD EPYC, Intel Xeon).", "r²SCAN saddle search and single point, in our DFT code (150 atoms): 406 s on 8 vCPUs (Intel Xeon).", "single points in HSE06, DD-PBE0, HISS, with the search for lower states, in our DFT code, 2 runs (150 atoms): 44 to 57 s each on one H100.", "HSE06 saddle search and single point, in our DFT code (150 atoms): 22 s on one H100.", "r²SCAN relaxation and single point, in our DFT code (150 atoms): 119 s on 8 vCPUs (AMD EPYC).", "HSE06 relaxation and single point, in our DFT code (150 atoms): 38 s on one H100.", "the whole cell's rough r²SCAN force constants, by finite differences, in our DFT code, 2 runs (150 atoms): 174 to 193 s each on one H100."]}